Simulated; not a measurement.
{"material": "Pmmn RuB₂(100) on Pm-3m CsBr(110)", "family": "metals on semiconductors and insulators", "design": {"substrate": "CsBr", "film": "RuB2", "fit": 1}, "method": "One abrupt interface between two stoichiometric slabs in vacuum, at 0 K, with the film strained to the substrate. Indices are on the axes of each space group's standard setting. Each crystal was relaxed beforehand in r²SCAN+rVV10 in VASP. The learned potential PET-MAD ranked its faces and endings, and with D3 chose the arrangement, and but for magnetic metals and some other magnets set the film's thinning and inner displacements and each slab's far face, which DFT holds as they are. r²SCAN+rVV10 in our DFT code (PAW, 480 eV, dipole correction) relaxed up to 6 Å on each side of the interface, and the same atoms of each slab alone, for up to three pairs of endings. The values are those of the pair with the highest work of separation less the cost of its two cuts, which is the potential's less what the bare slabs gain in DFT. Band edges are those of the unstrained bulk crystals in HSE06, plus any spin–orbit shift from r²SCAN in VASP, lined up by the atoms' potentials in each slab's middle, and followed to the interface along any field there.", "check_against_measurements": {"summary": "The barriers were compared with published measurements on 249 pairs, whatever face was measured and with a pair's two barriers related by its measured gap, and were 0.45 eV off for electrons and 0.53 for holes (root mean square), with the largest misses on wide gaps. Their differences between two substrates under one metal beat predicting none, though for electrons only narrowly without the gaps of over 5 eV, but those between two metals on one substrate didn't: they were 0.44 eV off against 0.38, though 70% of those measured at 0.2 eV or more had the right sign. The works were compared with those of 62 pairs, mostly from liquid drops on ceramics or glass and then raised by 28% (the median by which the solid metals' calculated surface energies exceed their liquids' measured surface tensions), and were 0.76 J/m² too high on average, most of all on nitrides, SiC and diamond, and their differences were worse than predicting none (1.04 against 0.54 J/m²). The dipole is unchecked. Where two metals' barriers were calculated to differ by 0.65 eV or more, the measured difference was typically a third of that, so a ranking of metals is the calculation's, and may not hold in real contacts. The 25 electron barriers that were calculated at 0.6 eV or less, with 1.5 eV or more for holes, were 0.5 eV too low on average. About a fifth of the library was added after this comparison: most of its magnets, ordered alloys and semimetals, every crystal of over 24 atoms, and those with Pr, Nd or a noble gas. Eleven electron barriers with those metals, seven of them Cr's, were then 0.77 eV off, or 0.43 without Cr on BN, which was 2.2 eV too low. Three more were stopped unfinished.", "properties": {"electron barrier": {"bar": "missed, with an error in a change of substrate of 0.63 eV, against a bar of 0.40 and 1.31 for predicting no change", "least_change_taken_as_resolved": "0.65 eV"}, "hole barrier": {"bar": "missed, with an error in a change of substrate of 0.80 eV, against a bar of 0.40 and 1.71 for predicting no change", "least_change_taken_as_resolved": "0.8 eV"}}, "failed": {"a barrier's change between two metals on one substrate": "an error of 0.44 eV, against a bar of 0.40 and 0.38 for predicting no change", "work of separation": "an error in a change of 1.04 J/m², against a bar of 0.45 and 0.54 for predicting no change"}}, "known_limit": "Against measurements of liquid metals on crystals with a gap, this method's works of separation did worse than predicting no change. They are those of ideal, clean faces, and can be many times the measured ones, above all on diamond, SiC and nitrides.", "warnings": ["Nothing tests how far the two crystals would react in time, or whether this interface could be grown. Other faces, endings or oxygen contents can give very different values."], "substrate": {"formula": "CsBr", "space_group": "Pm-3m", "lattice_lengths_A": [4.271, 4.271, 4.271], "face": "(110)", "cells_in_the_ending": 1, "outer_planes_before_relaxing": "CsBr, CsBr at 3.0 Å", "on_the_relaxed_bare_face": "each element's outermost atom lies at a depth of 0.0 Å for Br and 0.0 Å for Cs", "hse06_gap_eV": 5.57, "r2scan_rvv10_gap_without_spin_orbit_coupling_eV": 5.26, "spin_orbit_coupling_included": true, "bare_ionisation_energy_eV": 6.08, "bare_electron_affinity_eV": 0.52}, "film": {"formula": "RuB2", "space_group": "Pmmn", "lattice_lengths_A": [2.861, 4.645, 4.038], "face": "(100)", "cells_in_the_ending": 1, "outer_planes_before_relaxing": "RuB₂, RuB₂ at 1.4 Å, RuB₂ at 2.9 Å", "on_the_relaxed_bare_face": "each element's outermost atom lies at a depth of 0.0 Å for B and 0.1 Å for Ru", "note": "The lattice lengths are the unstrained crystal's, and the bare levels the strained film's.", "bare_work_function_eV": 5.14}, "fit": "7 cells of RuB₂(100) on 5 of CsBr(110), with [01-1] along [1-10], in 129.0 Å² and 228 atoms; the film is strained by +0.1% and −1.9% in the plane and +0.8% along its normal", "values": {"electron_barrier_eV": 2.62, "hole_barrier_eV": 2.94, "work_of_separation_J_per_m2": 0.45, "shortest_distance_across_A": 2.9, "interface_dipole_eV": 2.0}, "standard_errors": {}, "definitions": {"electron_barrier_eV": "The substrate's conduction edge less the Fermi level.", "hole_barrier_eV": "The Fermi level less the substrate's valence edge.", "work_of_separation_J_per_m2": "The energy to part the interface into two relaxed slabs, with the film still strained.", "shortest_distance_across_A": "The shortest distance between an atom of the substrate and one of the film.", "interface_dipole_eV": "How far joining raises the film's levels against the substrate's, from where a common vacuum level puts them."}, "search": ["the learned potential PET-MAD, with D3's dispersion, relaxed 32 placings, and has a work of separation of 0.54 J/m² for this one", "CsBr ends, before relaxing and in one cell of its face, in CsBr, CsBr at 3.0 Å", "RuB₂ ends, before relaxing and in one cell of its face, in RuB₂, RuB₂ at 1.4 Å, RuB₂ at 2.9 Å"], "other_endings": [], "bonding": "shortest distance across 2.90 Å (Ru–Br, the film's atom first); contacts within 1.17 times their covalent radii and 0.7 Å of both atoms' shortest: Ru–Br 3.1 per nm² at 2.90–2.99 Å, B–Cs 7.8 per nm² at 3.25–3.81 Å, Ru–Cs 3.9 per nm² at 3.38–4.27 Å", "structure": {"cell_A": [[0.0, 6.04, 0.0], [-21.355, 0.0, 0.0], [0.0, 0.0, 43.2]], "symbols": "Cs Br Cs Br Cs Br Cs Br Cs Br Cs Br Cs Br Cs Br Cs Br Cs Br Cs Br Cs Br Cs Br Cs Br Cs Br Cs Br Cs Br Cs Br Cs Br Cs Br Cs Br Cs Br Cs Br Cs Br Cs Br Cs Br Cs Br Cs Br Cs Br Cs Br Ru B B Ru B B Ru B B Ru B B Ru B B Ru B B Ru B B Ru B B Ru B B Ru B B Ru B B Ru B B Ru B B Ru B B Ru B B Ru B B Ru B B Ru B B Ru B B Ru B B Ru B B Ru B B Ru B B Ru B B Ru B B Ru B B Ru B B Ru B B Ru B B Ru B B Ru B B Ru B B Ru B B Ru B B Ru B B Ru B B Ru B B Ru B B Ru B B Ru B B Ru B B Ru B B Ru B B Ru B B Ru B B Ru B B Ru B B Ru B B Ru B B Ru B B Ru B B Ru B B Ru B B Ru B B Ru B B Ru B B", "substrate_atoms": 60, "positions_from_the_learned_potential_A": [[-17.08, 3.02, 7.63], [-14.95, 6.04, 7.62], [-17.07, 0.01, 10.64], [-14.96, 3.02, 10.63], [-17.08, 3.02, 13.67], [-14.95, 0.0, 13.67], [-17.08, 0.0, 16.69], [-14.95, 3.02, 16.69], [-17.1, 3.01, 19.85], [-14.96, 5.95, 19.78], [-17.06, 5.98, 22.87], [-14.95, 2.66, 23.16], [-12.81, 3.02, 7.63], [-10.68, 6.04, 7.62], [-12.8, 0.01, 10.64], [-10.69, 3.02, 10.63], [-12.81, 3.02, 13.67], [-10.68, 0.0, 13.67], [-12.81, 0.0, 16.69], [-10.68, 3.02, 16.69], [-12.79, 2.89, 19.69], [-10.69, 5.93, 19.66], [-12.67, 5.76, 22.54], [-10.32, 2.55, 23.04], [-8.54, 3.02, 7.63], [-6.41, 6.04, 7.62], [-8.53, 0.01, 10.64], [-6.42, 3.02, 10.63], [-8.54, 3.02, 13.67], [-6.41, 0.0, 13.67], [-8.54, 0.0, 16.69], [-6.41, 3.02, 16.69], [-8.51, 2.93, 19.68], [-6.41, 0.0, 19.63], [-8.47, 5.7, 22.63], [-6.44, 3.02, 22.53], [-4.27, 3.02, 7.63], [-2.14, 6.04, 7.62], [-4.26, 0.01, 10.64], [-2.14, 3.02, 10.63], [-4.27, 3.02, 13.67], [-2.14, 0.0, 13.67], [-4.27, 0.0, 16.69], [-2.14, 3.02, 16.69], [-4.32, 3.12, 19.71], [-2.15, 0.11, 19.69], [-4.37, 0.36, 22.72], [-2.56, 3.49, 23.07], [-21.35, 3.02, 7.63], [-19.22, 6.04, 7.62], [-21.34, 0.01, 10.64], [-19.23, 3.02, 10.63], [0.0, 3.02, 13.67], [-19.22, 0.0, 13.67], [0.0, 0.0, 16.69], [-19.22, 3.02, 16.69], [-0.04, 3.16, 19.73], [-19.22, 0.08, 19.78], [-0.13, 0.31, 22.56], [-19.3, 3.38, 23.11], [-10.22, 0.13, 35.5], [-6.24, 1.68, 35.57], [-8.18, 5.54, 35.58], [-6.59, 0.05, 34.3], [-7.47, 1.99, 34.26], [-8.65, 0.64, 34.27], [-10.22, 0.14, 32.74], [-6.29, 1.64, 32.8], [-8.15, 5.59, 32.8], [-6.56, 0.03, 31.36], [-7.43, 1.98, 31.35], [-8.63, 0.61, 31.35], [-10.19, 0.12, 29.9], [-6.27, 1.62, 29.92], [-8.12, 5.58, 29.92], [-6.53, 0.01, 28.54], [-7.39, 1.96, 28.46], [-8.59, 0.6, 28.48], [-10.15, 0.12, 26.97], [-6.22, 1.61, 27.02], [-8.09, 5.54, 27.03], [-6.52, 0.01, 25.8], [-7.42, 1.92, 25.65], [-8.54, 0.66, 25.72], [-13.28, 2.72, 35.5], [-9.29, 4.26, 35.57], [-11.24, 2.09, 35.58], [-9.64, 2.64, 34.3], [-10.52, 4.58, 34.26], [-11.7, 3.23, 34.27], [-13.27, 2.73, 32.74], [-9.34, 4.23, 32.8], [-11.2, 2.14, 32.8], [-9.61, 2.62, 31.36], [-10.48, 4.57, 31.35], [-11.68, 3.2, 31.35], [-13.24, 2.71, 29.91], [-9.32, 4.21, 29.92], [-11.16, 2.13, 29.92], [-9.57, 2.61, 28.49], [-10.45, 4.56, 28.47], [-11.64, 3.2, 28.48], [-13.21, 2.7, 27.0], [-9.27, 4.19, 26.99], [-11.12, 2.11, 27.01], [-9.6, 2.62, 25.65], [-10.52, 4.55, 25.71], [-11.65, 3.28, 25.74], [-19.38, 1.85, 35.5], [-15.39, 3.4, 35.57], [-17.34, 1.23, 35.58], [-15.74, 1.77, 34.3], [-16.62, 3.71, 34.26], [-17.8, 2.36, 34.27], [-19.37, 1.86, 32.74], [-15.44, 3.36, 32.8], [-17.3, 1.28, 32.8], [-15.71, 1.76, 31.36], [-16.59, 3.71, 31.35], [-17.79, 2.34, 31.35], [-19.34, 1.84, 29.89], [-15.42, 3.34, 29.92], [-17.27, 1.27, 29.91], [-15.68, 1.74, 28.51], [-16.56, 3.69, 28.46], [-17.74, 2.32, 28.46], [-19.29, 1.82, 26.96], [-15.37, 3.34, 27.02], [-17.22, 1.23, 26.99], [-15.63, 1.78, 25.68], [-16.62, 3.67, 25.72], [-17.69, 2.37, 25.7], [-16.33, 5.31, 35.5], [-12.34, 0.81, 35.57], [-14.29, 4.68, 35.58], [-12.69, 5.22, 34.3], [-13.57, 1.12, 34.26], [-14.75, 5.82, 34.27], [-16.32, 5.31, 32.74], [-12.39, 0.77, 32.8], [-14.25, 4.73, 32.8], [-12.66, 5.21, 31.36], [-13.54, 1.12, 31.35], [-14.74, 5.79, 31.35], [-16.3, 5.3, 29.9], [-12.36, 0.76, 29.93], [-14.22, 4.72, 29.93], [-12.64, 5.2, 28.56], [-13.51, 1.1, 28.49], [-14.71, 5.78, 28.48], [-16.26, 5.29, 26.92], [-12.31, 0.77, 27.06], [-14.2, 4.69, 27.04], [-12.62, 5.21, 25.82], [-13.52, 1.07, 25.74], [-14.63, 5.81, 25.69], [-4.12, 0.99, 35.5], [-0.14, 2.54, 35.57], [-2.08, 0.36, 35.58], [-0.48, 0.91, 34.3], [-1.37, 2.85, 34.26], [-2.55, 1.5, 34.27], [-4.11, 1.0, 32.74], [-0.19, 2.5, 32.8], [-2.05, 0.42, 32.8], [-0.46, 0.89, 31.36], [-1.33, 2.85, 31.35], [-2.53, 1.48, 31.35], [-4.1, 0.98, 29.9], [-0.16, 2.48, 29.93], [-2.02, 0.39, 29.93], [-0.43, 0.87, 28.57], [-1.31, 2.81, 28.49], [-2.5, 1.45, 28.48], [-4.05, 0.96, 26.93], [-0.1, 2.46, 27.07], [-2.0, 0.34, 27.06], [-0.42, 0.87, 25.84], [-1.32, 2.76, 25.75], [-2.42, 1.46, 25.72], [-1.07, 4.44, 35.5], [-18.44, 5.99, 35.57], [-20.39, 3.82, 35.58], [-18.79, 4.36, 34.3], [-19.67, 0.26, 34.26], [-20.85, 4.95, 34.27], [-1.06, 4.45, 32.74], [-18.49, 5.95, 32.8], [-20.35, 3.87, 32.8], [-18.76, 4.34, 31.36], [-19.64, 0.26, 31.35], [-20.84, 4.93, 31.35], [-1.04, 4.43, 29.9], [-18.47, 5.93, 29.92], [-20.31, 3.85, 29.92], [-18.73, 4.32, 28.5], [-19.6, 0.23, 28.46], [-20.8, 4.91, 28.48], [-1.01, 4.39, 26.99], [-18.43, 5.9, 26.98], [-20.28, 3.81, 27.02], [-18.77, 4.28, 25.67], [-19.66, 0.19, 25.68], [-20.8, 4.96, 25.74], [-7.17, 3.58, 35.5], [-3.19, 5.13, 35.57], [-5.13, 2.95, 35.58], [-3.54, 3.5, 34.3], [-4.42, 5.44, 34.26], [-5.6, 4.09, 34.27], [-7.16, 3.59, 32.74], [-3.24, 5.09, 32.8], [-5.1, 3.0, 32.8], [-3.51, 3.48, 31.36], [-4.38, 5.43, 31.35], [-5.58, 4.06, 31.35], [-7.14, 3.57, 29.89], [-3.22, 5.06, 29.91], [-5.06, 2.99, 29.91], [-3.49, 3.45, 28.49], [-4.36, 5.41, 28.46], [-5.55, 4.04, 28.45], [-7.11, 3.54, 26.93], [-3.18, 5.03, 27.0], [-5.02, 2.96, 26.97], [-3.42, 3.45, 25.67], [-4.42, 5.35, 25.72], [-5.52, 4.09, 25.65]], "relaxed_positions_A": [[-17.08, 3.02, 7.63], [-14.95, 6.04, 7.62], [-17.07, 0.01, 10.64], [-14.96, 3.02, 10.63], [-17.08, 3.02, 13.67], [-14.95, 0.0, 13.67], [-17.08, 0.0, 16.69], [-14.95, 3.02, 16.69], [-17.11, 3.02, 19.84], [-14.98, 5.97, 19.73], [-17.14, 6.03, 22.82], [-15.0, 2.73, 23.09], [-12.81, 3.02, 7.63], [-10.68, 6.04, 7.62], [-12.8, 0.01, 10.64], [-10.69, 3.02, 10.63], [-12.81, 3.02, 13.67], [-10.68, 0.0, 13.67], [-12.81, 0.0, 16.69], [-10.68, 3.02, 16.69], [-12.8, 2.9, 19.72], [-10.7, 5.93, 19.64], [-12.73, 5.8, 22.53], [-10.41, 2.62, 22.94], [-8.54, 3.02, 7.63], [-6.41, 6.04, 7.62], [-8.53, 0.01, 10.64], [-6.42, 3.02, 10.63], [-8.54, 3.02, 13.67], [-6.41, 0.0, 13.67], [-8.54, 0.0, 16.69], [-6.41, 3.02, 16.69], [-8.53, 2.93, 19.68], [-6.42, -0.0, 19.59], [-8.49, 5.75, 22.61], [-6.43, 3.01, 22.5], [-4.27, 3.02, 7.63], [-2.14, 6.04, 7.62], [-4.26, 0.01, 10.64], [-2.14, 3.02, 10.63], [-4.27, 3.02, 13.67], [-2.14, 0.0, 13.67], [-4.27, 0.0, 16.69], [-2.14, 3.02, 16.69], [-4.31, 3.11, 19.68], [-2.15, 0.1, 19.63], [-4.38, 0.27, 22.6], [-2.49, 3.4, 22.97], [-21.35, 3.02, 7.63], [-19.22, 6.04, 7.62], [-21.34, 0.01, 10.64], [-19.23, 3.02, 10.63], [0.0, 3.02, 13.67], [-19.22, 0.0, 13.67], [0.0, 0.0, 16.69], [-19.22, 3.02, 16.69], [-0.04, 3.14, 19.72], [-19.23, 0.08, 19.72], [-0.16, 0.26, 22.53], [-19.31, 3.33, 22.98], [-10.2, 0.12, 35.53], [-6.22, 1.67, 35.6], [-8.16, 5.53, 35.61], [-6.56, 0.04, 34.33], [-7.45, 1.98, 34.29], [-8.63, 0.63, 34.3], [-10.19, 0.13, 32.77], [-6.27, 1.63, 32.83], [-8.13, 5.58, 32.83], [-6.54, 0.02, 31.39], [-7.41, 1.98, 31.38], [-8.61, 0.6, 31.38], [-10.17, 0.13, 29.92], [-6.25, 1.62, 29.94], [-8.1, 5.58, 29.94], [-6.52, 0.01, 28.58], [-7.38, 1.97, 28.47], [-8.59, 0.59, 28.49], [-10.16, 0.13, 26.97], [-6.21, 1.62, 27.04], [-8.08, 5.55, 27.04], [-6.49, -0.0, 25.84], [-7.37, 1.91, 25.64], [-8.52, 0.64, 25.72], [-13.25, 2.71, 35.53], [-9.27, 4.26, 35.6], [-11.21, 2.08, 35.61], [-9.62, 2.63, 34.33], [-10.5, 4.57, 34.29], [-11.68, 3.22, 34.3], [-13.25, 2.72, 32.77], [-9.32, 4.22, 32.83], [-11.18, 2.13, 32.83], [-9.59, 2.61, 31.39], [-10.46, 4.56, 31.38], [-11.66, 3.19, 31.38], [-13.23, 2.71, 29.92], [-9.3, 4.21, 29.93], [-11.14, 2.13, 29.93], [-9.56, 2.6, 28.51], [-10.44, 4.56, 28.48], [-11.64, 3.19, 28.48], [-13.21, 2.72, 26.99], [-9.27, 4.2, 27.0], [-11.12, 2.12, 27.02], [-9.58, 2.62, 25.74], [-10.49, 4.54, 25.68], [-11.63, 3.26, 25.71], [-19.36, 1.85, 35.53], [-15.37, 3.39, 35.6], [-17.32, 1.22, 35.61], [-15.72, 1.77, 34.33], [-16.6, 3.71, 34.29], [-17.78, 2.36, 34.3], [-19.35, 1.86, 32.77], [-15.42, 3.36, 32.83], [-17.28, 1.27, 32.83], [-15.69, 1.75, 31.39], [-16.57, 3.7, 31.38], [-17.77, 2.33, 31.38], [-19.32, 1.84, 29.91], [-15.41, 3.34, 29.94], [-17.25, 1.27, 29.93], [-15.66, 1.74, 28.53], [-16.54, 3.7, 28.47], [-17.74, 2.31, 28.47], [-19.3, 1.83, 26.96], [-15.36, 3.34, 27.04], [-17.22, 1.23, 27.01], [-15.64, 1.76, 25.75], [-16.6, 3.67, 25.72], [-17.69, 2.34, 25.69], [-16.3, 5.3, 35.53], [-12.32, 0.8, 35.6], [-14.27, 4.67, 35.61], [-12.67, 5.22, 34.33], [-13.55, 1.12, 34.29], [-14.73, 5.81, 34.3], [-16.3, 5.31, 32.77], [-12.37, 0.77, 32.83], [-14.23, 4.72, 32.83], [-12.64, 5.2, 31.39], [-13.51, 1.11, 31.38], [-14.71, 5.78, 31.38], [-16.28, 5.3, 29.91], [-12.35, 0.76, 29.95], [-14.21, 4.72, 29.94], [-12.62, 5.19, 28.58], [-13.49, 1.11, 28.5], [-14.69, 5.77, 28.49], [-16.26, 5.3, 26.94], [-12.3, 0.77, 27.08], [-14.19, 4.7, 27.05], [-12.6, 5.2, 25.86], [-13.5, 1.06, 25.74], [-14.61, 5.79, 25.66], [-4.1, 0.98, 35.53], [-0.12, 2.53, 35.6], [-2.06, 0.36, 35.61], [-0.46, 0.9, 34.33], [-1.35, 2.84, 34.29], [-2.53, 1.49, 34.3], [-4.09, 0.99, 32.77], [-0.17, 2.49, 32.83], [-2.03, 0.41, 32.83], [-0.44, 0.89, 31.39], [-1.31, 2.84, 31.38], [-2.51, 1.47, 31.38], [-4.08, 0.98, 29.91], [-0.15, 2.48, 29.95], [-2.01, 0.4, 29.95], [-0.42, 0.86, 28.59], [-1.29, 2.82, 28.49], [-2.49, 1.45, 28.49], [-4.06, 0.97, 26.95], [-0.1, 2.47, 27.07], [-1.99, 0.35, 27.06], [-0.38, 0.85, 25.87], [-1.29, 2.75, 25.72], [-2.4, 1.44, 25.69], [-1.05, 4.44, 35.53], [-18.42, 5.98, 35.6], [-20.37, 3.81, 35.61], [-18.77, 4.35, 34.33], [-19.65, 0.25, 34.29], [-20.83, 4.95, 34.3], [-1.04, 4.44, 32.77], [-18.47, 5.94, 32.83], [-20.33, 3.86, 32.83], [-18.74, 4.34, 31.39], [-19.62, 0.25, 31.38], [-20.82, 4.92, 31.38], [-1.03, 4.43, 29.92], [-18.46, 5.93, 29.93], [-20.3, 3.85, 29.94], [-18.72, 4.32, 28.52], [-19.59, 0.23, 28.47], [-20.79, 4.91, 28.48], [-1.01, 4.41, 26.98], [-18.43, 5.91, 27.0], [-20.28, 3.81, 27.04], [-18.73, 4.3, 25.75], [-19.63, 0.19, 25.65], [-20.78, 4.95, 25.73], [-7.15, 3.57, 35.53], [-3.17, 5.12, 35.6], [-5.11, 2.94, 35.61], [-3.51, 3.49, 34.33], [-4.4, 5.43, 34.29], [-5.58, 4.08, 34.3], [-7.14, 3.58, 32.77], [-3.22, 5.08, 32.83], [-5.08, 3.0, 32.83], [-3.49, 3.47, 31.39], [-4.36, 5.43, 31.38], [-5.56, 4.06, 31.38], [-7.13, 3.57, 29.91], [-3.21, 5.06, 29.93], [-5.05, 3.0, 29.93], [-3.47, 3.45, 28.52], [-4.35, 5.41, 28.47], [-5.54, 4.04, 28.46], [-7.12, 3.56, 26.93], [-3.17, 5.05, 27.02], [-5.02, 2.97, 26.98], [-3.43, 3.45, 25.74], [-4.4, 5.36, 25.71], [-5.51, 4.06, 25.62]], "largest_force_eV_per_A": 0.037}, "run_times": ["structure search with the learned potential PET-MAD and D3 (228 atoms): 423 s on 16 vCPUs (AMD EPYC).", "r²SCAN+rVV10 potentials and edges of a bulk crystal in our DFT code (2 atoms): 4 s on 16 vCPUs (Intel Xeon).", "HSE06 band edges of a bulk crystal in our DFT code (2 atoms): 6 s on 16 vCPUs (AMD EPYC).", "r²SCAN+rVV10 relaxation of a slab in our DFT code, 3 runs (60 to 228 atoms): 82 to 1,510 s each on 16 vCPUs (Intel Xeon).", "r²SCAN+rVV10 single point of a slab in our DFT code (228 atoms): 193 s on 60 vCPUs (Intel Xeon).", "r²SCAN+rVV10 single point of a slab in our DFT code, 2 runs (60 to 168 atoms): 64 to 198 s each on 16 vCPUs (Intel Xeon)."]}